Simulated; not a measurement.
{"formula": "Fr3InAs2", "space_group": "Ibam", "property": "Bader charges", "method": {"name": "r²SCAN+rVV10, with Bader's analysis of the density", "program": "our DFT code", "known_error": "In our tests on over 100 crystals, our DFT code's and VASP's mean charges of an element differed by 0.01 e in the median, and by about 0.3 e at most, in perchlorates, where our DFT code's match a calculation with all the electrons."}, "notes": ["A Bader charge is not an oxidation state: in a salt it's usually smaller, and in an alloy it also counts how the atoms share the space.", "Our own script averages the atoms' charges, and gives any maximum of the density on a bond between two like atoms of a non-metal or metalloid to those atoms.", "The values leave out spin–orbit coupling.", "The remaining notes are on the crystal's structure and ground state.", "Nearly all the compounds of Fr from which the hull is built are copies of like elements' compounds, so a missing competing phase is likelier than usual."], "caution": "The crystal's structure or ground state is in some doubt; see the notes after the results.", "values": {"mean_charges_e": {"Fr": 0.68, "In": 0.63, "As": -1.33}, "mean_basin_volumes_Å3": {"Fr": 45.8, "In": 22.7, "As": 43.3}}, "structure": {"cell": {"a": 8.557, "b": 15.974, "c": 7.303}, "sites": [["Fr", "4a", 0, 0, 0.25], ["Fr", "8j", 0.2174, 0.3223, 0], ["In", "4b", 0.5, 0, 0.25], ["As", "8j", 0.1709, 0.59, 0]], "relaxed_in": "r²SCAN+rVV10", "starting_structure": "a guess, made by putting other elements into another crystal's structure, with its cell estimated from like compounds, by learned potentials and a fit to DFT's volumes"}, "ground_state": {"method": "r²SCAN+rVV10", "program": "our DFT code", "energy_above_hull_meV_per_atom": 4, "magnetic_order": "none"}, "notes_on_the_results": {"notes": ["The remaining notes are on the crystal's structure and ground state.", "In r²SCAN+rVV10, a gap as narrow as this crystal's is often half the real one, or less."]}, "run_times": {"this_property": ["Our DFT code, r²SCAN+rVV10 single point with Bader charges (12 atoms, 75 k-points): 99 s on 4 vCPUs (Intel Xeon)."]}}